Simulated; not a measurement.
{"material": "C2/m TaSb₂(001) on Pbcn MgTe₂O₅(001)", "family": "metals on semiconductors and insulators", "design": {"substrate": "MgTe2O5", "film": "TaSb2", "fit": 1}, "method": "One abrupt interface between two stoichiometric slabs in vacuum, at 0 K, with the film strained to the substrate. Indices are on the axes of each space group's standard setting. Each crystal was relaxed beforehand in r²SCAN+rVV10 in VASP. The learned potential PET-MAD ranked its faces and endings, and with D3 chose the arrangement, and but for magnetic metals and some other magnets set the film's thinning and inner displacements and each slab's far face, which DFT holds as they are. r²SCAN+rVV10 in our DFT code (PAW, 480 eV, dipole correction) relaxed up to 6 Å on each side of the interface, and the same atoms of each slab alone, for up to three pairs of endings. The values are those of the pair with the highest work of separation less the cost of its two cuts, which is the potential's less what the bare slabs gain in DFT. Band edges are those of the unstrained bulk crystals in HSE06, plus any spin–orbit shift from r²SCAN in VASP, lined up by the atoms' potentials in each slab's middle, and followed to the interface along any field there.", "check_against_measurements": {"summary": "The barriers were compared with published measurements on 249 pairs, whatever face was measured and with a pair's two barriers related by its measured gap, and were 0.45 eV off for electrons and 0.53 for holes (root mean square), with the largest misses on wide gaps. Their differences between two substrates under one metal beat predicting none, though for electrons only narrowly without the gaps of over 5 eV, but those between two metals on one substrate didn't: they were 0.44 eV off against 0.38, though 70% of those measured at 0.2 eV or more had the right sign. The works were compared with those of 62 pairs, mostly from liquid drops on ceramics or glass and then raised by 28% (the median by which the solid metals' calculated surface energies exceed their liquids' measured surface tensions), and were 0.76 J/m² too high on average, most of all on nitrides, SiC and diamond, and their differences were worse than predicting none (1.04 against 0.54 J/m²). The dipole is unchecked. Where two metals' barriers were calculated to differ by 0.65 eV or more, the measured difference was typically a third of that, so a ranking of metals is the calculation's, and may not hold in real contacts. The 25 electron barriers that were calculated at 0.6 eV or less, with 1.5 eV or more for holes, were 0.5 eV too low on average. About a fifth of the library was added after this comparison: most of its magnets, ordered alloys and semimetals, every crystal of over 24 atoms, and those with Pr, Nd or a noble gas. Eleven electron barriers with those metals, seven of them Cr's, were then 0.77 eV off, or 0.43 without Cr on BN, which was 2.2 eV too low. Three more were stopped unfinished.", "properties": {"electron barrier": {"bar": "missed, with an error in a change of substrate of 0.63 eV, against a bar of 0.40 and 1.31 for predicting no change", "least_change_taken_as_resolved": "0.65 eV"}, "hole barrier": {"bar": "missed, with an error in a change of substrate of 0.80 eV, against a bar of 0.40 and 1.71 for predicting no change", "least_change_taken_as_resolved": "0.8 eV"}}, "failed": {"a barrier's change between two metals on one substrate": "an error of 0.44 eV, against a bar of 0.40 and 0.38 for predicting no change", "work of separation": "an error in a change of 1.04 J/m², against a bar of 0.45 and 0.54 for predicting no change"}}, "warnings": ["Only those faces of MgTe₂O₅ that have small cells were tried, so it may have one of lower energy.", "Nothing tests whether the two crystals would react, or whether this interface could be grown. Other faces, endings or oxygen contents can give very different values."], "caution": "Some of these results are doubtful; see the notes after them.", "substrate": {"formula": "MgTe2O5", "space_group": "Pbcn", "lattice_lengths_A": [7.217, 10.587, 5.939], "face": "(001)", "cells_in_the_ending": 1, "outer_planes_before_relaxing": "Te₂O₂, O₂ at 1.1 Å, Mg₂O₂ at 1.5 Å, O₂ at 1.8 Å", "hse06_gap_eV": 3.27, "r2scan_rvv10_gap_without_spin_orbit_coupling_eV": 2.68, "spin_orbit_coupling_included": true, "bare_ionisation_energy_eV": 5.12, "bare_electron_affinity_eV": 1.85}, "film": {"formula": "TaSb2", "space_group": "C2/m", "lattice_lengths_A": [10.245, 3.672, 8.328], "face": "(001)", "cells_in_the_ending": 1, "outer_planes_before_relaxing": "Ta, Sb at 0.6 Å, Sb at 2.2 Å, Ta at 2.7 Å", "note": "The lattice lengths are the unstrained crystal's, and the bare levels the strained film's.", "bare_work_function_eV": 3.85}, "fit": "4 cells of TaSb₂(001) on 1 of MgTe₂O₅(001), with [010] along [100], in 76.4 Å² and 160 atoms; the film is strained by +3.3% and −1.7% in the plane and −0.4% along its normal", "values": {"electron_barrier_eV": 0.93, "hole_barrier_eV": 2.34, "work_of_separation_J_per_m2": 2.99, "shortest_distance_across_A": 1.78, "interface_dipole_eV": 1.07}, "standard_errors": {}, "definitions": {"electron_barrier_eV": "The substrate's conduction edge less the Fermi level.", "hole_barrier_eV": "The Fermi level less the substrate's valence edge.", "work_of_separation_J_per_m2": "The energy to part the interface into two relaxed slabs, with the film still strained.", "shortest_distance_across_A": "The shortest distance between an atom of the substrate and one of the film.", "interface_dipole_eV": "How far joining raises the film's levels against the substrate's, from where a common vacuum level puts them."}, "search": ["the learned potential PET-MAD, with D3's dispersion, relaxed 48 placings of 3 pairs of endings, and has a work of separation of 3.18 J/m² for this one", "MgTe₂O₅ ends, before relaxing and in one cell of its face, in Te₂O₂, O₂ at 1.1 Å, Mg₂O₂ at 1.5 Å, O₂ at 1.8 Å", "TaSb₂ ends, before relaxing and in one cell of its face, in Ta, Sb at 0.6 Å, Sb at 2.2 Å, Ta at 2.7 Å"], "other_endings": [], "bonding": "shortest distance across 1.78 Å (Ta–O, the film's atom first); contacts within 1.17 times their covalent radii and 0.7 Å of both atoms' shortest: Ta–O 9.2 per nm² at 1.78–1.95 Å", "structure": {"cell_A": [[7.217, 0.0, 0.0], [0.0, 10.587, 0.0], [0.0, 0.0, 48.0]], "symbols": "Te Te O O O O Mg Mg O O O O O O Te Te Te Te O O O O Mg Mg O O O O O O Te Te Te Te O O O O Mg Mg O O O O O O Te Te Te Te O O O O Mg Mg O O O O O O Te Te Te Te O O O O Mg Mg O O O O O O Te Te Te Te O O O O Mg Mg O O O O O O Te Te Te Te O O O O Mg Mg O O O O O O Te Te Sb Sb Ta Sb Sb Ta Sb Sb Ta Sb Sb Ta Sb Sb Ta Sb Sb Ta Sb Sb Ta Sb Sb Ta Sb Sb Ta Sb Sb Ta Sb Sb Ta Sb Sb Ta Sb Sb Ta Sb Sb Ta Sb Sb Ta Sb Sb Ta", "substrate_atoms": 112, "positions_from_the_learned_potential_A": [[4.75, 9.12, 6.67], [6.07, 3.82, 6.67], [6.33, 9.99, 7.01], [4.5, 4.7, 7.02], [4.92, 7.53, 7.66], [5.9, 2.23, 7.67], [0.07, 0.66, 8.21], [3.53, 5.96, 8.21], [0.08, 4.67, 7.89], [3.53, 9.96, 7.89], [1.46, 2.1, 8.42], [2.14, 7.39, 8.43], [2.52, 4.59, 9.26], [1.08, 9.88, 9.26], [0.97, 3.57, 9.44], [2.63, 8.86, 9.44], [6.29, 6.94, 9.53], [4.53, 1.65, 9.53], [4.69, 6.04, 9.87], [6.14, 0.74, 9.87], [5.9, 8.44, 10.6], [4.93, 3.15, 10.6], [0.02, 9.98, 11.02], [3.59, 4.69, 11.02], [0.02, 5.95, 10.99], [3.59, 0.65, 10.99], [2.18, 3.14, 11.41], [1.42, 8.43, 11.41], [1.07, 0.7, 12.19], [2.53, 5.99, 12.19], [2.65, 1.64, 12.45], [0.96, 6.93, 12.45], [4.57, 8.95, 12.52], [6.26, 3.65, 12.52], [6.14, 9.89, 12.78], [4.68, 4.6, 12.78], [4.99, 7.46, 13.58], [5.84, 2.17, 13.58], [0.0, 0.6, 13.97], [3.61, 5.89, 13.97], [0.0, 4.64, 13.97], [3.61, 9.94, 13.97], [1.38, 2.17, 14.37], [2.23, 7.46, 14.37], [2.53, 4.6, 15.16], [1.07, 9.89, 15.16], [0.96, 3.65, 15.42], [2.65, 8.95, 15.42], [6.26, 6.93, 15.49], [4.57, 1.64, 15.49], [4.68, 5.99, 15.75], [6.14, 0.7, 15.75], [5.84, 8.42, 16.55], [4.99, 3.13, 16.55], [0.0, 9.99, 16.94], [3.61, 4.7, 16.94], [0.0, 5.94, 16.94], [3.61, 0.65, 16.94], [2.23, 3.13, 17.34], [1.38, 8.42, 17.34], [1.07, 0.7, 18.13], [2.53, 5.99, 18.13], [2.65, 1.64, 18.39], [0.96, 6.93, 18.39], [4.57, 8.95, 18.46], [6.26, 3.65, 18.46], [6.14, 9.89, 18.72], [4.68, 4.6, 18.72], [4.99, 7.46, 19.52], [5.84, 2.17, 19.52], [0.0, 0.6, 19.91], [3.61, 5.89, 19.91], [0.0, 4.64, 19.91], [3.61, 9.94, 19.91], [1.38, 2.17, 20.31], [2.23, 7.46, 20.31], [2.53, 4.6, 21.1], [1.07, 9.89, 21.1], [0.96, 3.65, 21.36], [2.65, 8.95, 21.36], [6.26, 6.93, 21.43], [4.57, 1.64, 21.43], [4.67, 6.0, 21.71], [6.13, 0.7, 21.67], [5.8, 8.52, 22.29], [5.1, 3.16, 22.5], [7.21, 10.0, 22.85], [3.57, 4.76, 22.92], [7.17, 5.99, 23.08], [3.59, 0.73, 22.99], [2.32, 3.15, 23.25], [1.27, 8.46, 23.39], [0.88, 0.89, 24.1], [2.65, 6.14, 24.16], [2.57, 1.66, 24.41], [0.98, 6.92, 24.45], [4.44, 9.01, 24.18], [6.18, 3.43, 24.3], [5.99, 10.01, 24.4], [4.75, 4.58, 24.6], [5.09, 7.65, 25.21], [5.52, 2.04, 25.31], [6.7, 0.51, 25.79], [4.27, 6.03, 25.81], [5.92, 5.97, 27.03], [3.4, 10.07, 25.58], [0.96, 0.55, 27.05], [2.91, 5.94, 27.21], [4.51, 3.94, 28.0], [6.11, 9.79, 27.57], [0.89, 3.57, 26.87], [2.84, 8.83, 27.14], [4.51, 5.96, 41.33], [2.71, 8.2, 40.73], [4.51, 7.21, 38.7], [4.51, 10.23, 38.18], [2.71, 7.91, 36.55], [4.51, 5.66, 36.0], [4.51, 10.02, 34.0], [4.51, 7.2, 33.54], [2.68, 6.26, 31.5], [2.66, 9.31, 30.97], [4.55, 7.1, 29.59], [4.71, 9.93, 28.86], [2.7, 0.66, 41.33], [0.9, 2.91, 40.73], [2.71, 1.92, 38.7], [2.71, 4.93, 38.18], [0.9, 2.62, 36.55], [2.71, 0.36, 36.0], [2.71, 4.72, 34.0], [2.71, 1.91, 33.54], [0.93, 0.97, 31.49], [0.92, 4.01, 30.88], [2.81, 1.57, 29.32], [2.82, 4.7, 28.53], [0.9, 5.96, 41.33], [6.32, 8.2, 40.73], [0.9, 7.21, 38.7], [0.9, 10.23, 38.18], [6.32, 7.91, 36.55], [0.9, 5.66, 36.0], [0.9, 10.02, 34.0], [0.9, 7.2, 33.54], [6.34, 6.22, 31.53], [6.33, 9.3, 31.08], [0.86, 7.05, 29.41], [0.74, 10.09, 28.53], [6.31, 0.66, 41.33], [4.51, 2.91, 40.73], [6.32, 1.92, 38.7], [6.32, 4.93, 38.18], [4.51, 2.62, 36.55], [6.32, 0.36, 36.0], [6.32, 4.72, 34.0], [6.31, 1.91, 33.54], [4.5, 0.98, 31.59], [4.5, 4.03, 31.14], [6.28, 1.79, 29.53], [6.19, 4.82, 28.36]], "relaxed_positions_A": [[4.75, 9.12, 6.67], [6.07, 3.82, 6.67], [6.33, 9.99, 7.01], [4.5, 4.7, 7.02], [4.92, 7.53, 7.66], [5.9, 2.23, 7.67], [0.07, 0.66, 8.21], [3.53, 5.96, 8.21], [0.08, 4.67, 7.89], [3.53, 9.96, 7.89], [1.46, 2.1, 8.42], [2.14, 7.39, 8.43], [2.52, 4.59, 9.26], [1.08, 9.88, 9.26], [0.97, 3.57, 9.44], [2.63, 8.86, 9.44], [6.29, 6.94, 9.53], [4.53, 1.65, 9.53], [4.69, 6.04, 9.87], [6.14, 0.74, 9.87], [5.9, 8.44, 10.6], [4.93, 3.15, 10.6], [0.02, 9.98, 11.02], [3.59, 4.69, 11.02], [0.02, 5.95, 10.99], [3.59, 0.65, 10.99], [2.18, 3.14, 11.41], [1.42, 8.43, 11.41], [1.07, 0.7, 12.19], [2.53, 5.99, 12.19], [2.65, 1.64, 12.45], [0.96, 6.93, 12.45], [4.57, 8.95, 12.52], [6.26, 3.65, 12.52], [6.14, 9.89, 12.78], [4.68, 4.6, 12.78], [4.99, 7.46, 13.58], [5.84, 2.17, 13.58], [0.0, 0.6, 13.97], [3.61, 5.89, 13.97], [0.0, 4.64, 13.97], [3.61, 9.94, 13.97], [1.38, 2.17, 14.37], [2.23, 7.46, 14.37], [2.53, 4.6, 15.16], [1.07, 9.89, 15.16], [0.96, 3.65, 15.42], [2.65, 8.95, 15.42], [6.26, 6.93, 15.49], [4.57, 1.64, 15.49], [4.68, 5.99, 15.75], [6.14, 0.7, 15.75], [5.84, 8.42, 16.55], [4.99, 3.13, 16.55], [0.0, 9.99, 16.94], [3.61, 4.7, 16.94], [0.0, 5.94, 16.94], [3.61, 0.65, 16.94], [2.23, 3.13, 17.34], [1.38, 8.42, 17.34], [1.07, 0.7, 18.13], [2.53, 5.99, 18.13], [2.65, 1.64, 18.39], [0.96, 6.93, 18.39], [4.57, 8.95, 18.46], [6.26, 3.65, 18.46], [6.14, 9.89, 18.72], [4.68, 4.6, 18.72], [4.99, 7.46, 19.52], [5.84, 2.17, 19.52], [0.0, 0.6, 19.91], [3.61, 5.89, 19.91], [0.0, 4.64, 19.91], [3.61, 9.94, 19.91], [1.38, 2.17, 20.31], [2.23, 7.46, 20.31], [2.53, 4.6, 21.1], [1.07, 9.89, 21.1], [0.96, 3.65, 21.36], [2.65, 8.95, 21.36], [6.26, 6.93, 21.43], [4.57, 1.64, 21.43], [4.67, 6.01, 21.69], [6.15, 0.72, 21.69], [5.78, 8.5, 22.29], [5.04, 3.2, 22.34], [7.18, 9.97, 22.85], [3.62, 4.73, 22.89], [7.2, 5.99, 23.01], [3.6, 0.71, 22.99], [2.31, 3.15, 23.31], [1.28, 8.43, 23.35], [0.98, 0.83, 24.09], [2.63, 6.11, 24.14], [2.64, 1.65, 24.4], [0.98, 6.91, 24.42], [4.47, 8.92, 24.37], [6.26, 3.53, 24.34], [6.05, 9.87, 24.51], [4.75, 4.58, 24.56], [5.15, 7.47, 25.26], [5.49, 2.01, 25.07], [6.8, 0.65, 25.58], [4.18, 5.92, 25.85], [5.65, 5.52, 27.19], [3.52, 9.91, 25.83], [0.54, 0.28, 27.18], [2.79, 5.53, 27.17], [4.24, 3.89, 28.88], [5.92, 9.05, 27.85], [0.63, 3.28, 26.88], [2.57, 8.55, 27.12], [4.23, 5.6, 41.42], [2.43, 7.85, 40.82], [4.23, 6.86, 38.79], [4.24, 9.87, 38.28], [2.43, 7.56, 36.65], [4.23, 5.3, 36.1], [4.23, 9.66, 34.1], [4.23, 6.85, 33.64], [2.41, 5.92, 31.61], [2.41, 9.04, 31.02], [4.26, 6.84, 29.73], [4.45, 9.65, 28.95], [2.43, 0.31, 41.42], [0.62, 2.55, 40.82], [2.43, 1.57, 38.79], [2.43, 4.58, 38.28], [0.62, 2.27, 36.65], [2.43, 0.01, 36.1], [2.43, 4.37, 34.1], [2.43, 1.55, 33.64], [0.63, 0.63, 31.57], [0.64, 3.71, 30.99], [2.54, 1.33, 29.41], [2.43, 4.55, 28.65], [0.62, 5.6, 41.42], [6.04, 7.85, 40.82], [0.63, 6.86, 38.79], [0.63, 9.87, 38.28], [6.04, 7.56, 36.65], [0.62, 5.3, 36.1], [0.62, 9.66, 34.1], [0.62, 6.85, 33.64], [6.07, 5.91, 31.63], [6.02, 9.02, 31.21], [0.64, 6.71, 29.44], [0.37, 9.74, 28.59], [6.03, 0.31, 41.42], [4.23, 2.55, 40.82], [6.04, 1.57, 38.79], [6.04, 4.58, 38.28], [4.23, 2.27, 36.65], [6.04, 0.01, 36.1], [6.04, 4.37, 34.1], [6.04, 1.55, 33.64], [4.22, 0.71, 31.66], [4.23, 3.72, 31.4], [5.97, 1.43, 29.55], [6.05, 4.55, 28.62]], "largest_force_eV_per_A": 0.034}, "notes_on_the_results": {"known_limit": "An outer plane is only partly filled on MgTe₂O₅(001) (which keeps Te₂O₂ of a plane of Te₄O₂). Such a face's bare levels may be far from a real surface's, and so may the line-up where the crystals hardly bond. The crystals have begun to react or mix, which the values include, where atoms have lost at least half of their shortest bonds to their own crystal and are bonded to the other: 4 O of MgTe₂O₅ (from Te to Ta), 1 O of MgTe₂O₅ (from Mg to Ta) and 2 Te of MgTe₂O₅ (from O to Ta). Against measurements of liquid metals on crystals with a gap, this method's works of separation did worse than predicting no change. They are those of ideal, clean faces, and can be many times the measured ones, above all on diamond, SiC and nitrides.", "warnings": ["TaSb₂ has few states at its Fermi level, which its faces, strain or doping can therefore move, and it's calculated without spin–orbit coupling.", "The joined cell has rearranged, moving an atom of O in MgTe₂O₅ by 2.6 Å, and another search could end elsewhere."]}, "run_times": ["structure search with the learned potential PET-MAD and D3 (160 atoms): 511 s on 16 vCPUs (AMD EPYC).", "r²SCAN+rVV10 potentials and edges of a bulk crystal in our DFT code (32 atoms): 8 s on 16 vCPUs (AMD EPYC).", "HSE06 band edges of a bulk crystal in our DFT code (32 atoms): 12 s on 60 vCPUs (AMD EPYC).", "r²SCAN+rVV10 relaxation of a slab in our DFT code, 3 runs (48 to 160 atoms): 69 to 926 s each on 16 vCPUs (AMD EPYC, Intel Xeon).", "r²SCAN+rVV10 single point of a slab in our DFT code (160 atoms): 477 s on 60 vCPUs (AMD EPYC).", "r²SCAN+rVV10 single point of a slab in our DFT code, 2 runs (48 to 112 atoms): 134 to 410 s each on 16 vCPUs (AMD EPYC)."]}